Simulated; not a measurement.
{"formula": "Sr4PtI4", "space_group": "C2/m", "property": "magnetic ground state among collinear orders", "method": {"name": "r²SCAN+rVV10", "program": "dft", "known_error": "On oxides and halides that come out as metals without a U in our tests, it told rightly whether a magnet has a net moment or is an antiferromagnet in 25 of 44, and gave moments to 32 of 38 that have no magnetic order. Its competing phases and elements may have used any of our builds. Put on one zero, their energies agreed within 0.13 meV per atom in nine of ten, but about one magnetic run in fifty ended in another state."}, "notes": ["The moments are spins alone, and a site's is that within a sphere whose radius is about 0.4 of its atom's shortest bond.", "A label such as Sr1 counts that element's sites, in the structure's order.", "The values leave out spin–orbit coupling.", "Without a U, r²SCAN+rVV10 can turn an insulating oxide or halide with moments into a metal.", "r²SCAN+rVV10 can give a metal moments that are too large, or that the real one lacks, and can choose the wrong order."], "caution": "Some of these results are doubtful; see the notes after them.", "values": {"magnetic_order": "antiferromagnetic", "kind_of_order_is_decided_in_this_method": true, "net_moment_μB_per_formula_unit": 0.0, "site_moments_μB": {"Sr1": [0.07, -0.07], "Sr2": [0.1, -0.1]}, "list_of_orders": [{"order": "the ground state's order", "energy_meV_per_magnetic_atom": -5.0}, {"order": "parallel spins", "energy_meV_per_magnetic_atom": 0}, {"order": "no moments", "energy_meV_per_magnetic_atom": 25}]}, "structure": {"cell": {"a": 15.77, "b": 4.474, "c": 11.457, "beta": 120.38}, "sites": [["Sr", "4i", 0.1826, 0, 0.2765], ["Sr", "4i", 0.4196, 0, 0.0872], ["Pt", "2a", 0, 0, 0], ["I", "4i", 0.1898, 0, 0.7973], ["I", "4i", 0.3934, 0, 0.5794]], "relaxed_in": "r²SCAN+rVV10", "starting_structure": "a guess, made by putting other elements into another crystal's structure, and relaxing or resizing it with learned potentials"}, "ground_state": {"method": "r²SCAN+rVV10", "program": "dft", "energy_above_hull_meV_per_atom": 8}, "notes_on_the_results": {"notes": ["By their coarse meshes of k-points, the list's energies can be several meV off.", "Spins are parallel out to 4.97 Å, and opposed in all of the Sr2–Sr2 pairs at 5.18 Å and in all of the Sr1–Sr2 pairs at 5.18 Å.", "This is the lowest state found from five collinear starts. The list's distances and energies, per Sr, are from rougher runs with fewer k-points, on the structure relaxed from parallel spins. With the two compared states relaxed and with the full k-points, this state lies 4.8 meV per Sr below parallel spins. Most of the moment lies outside the spheres of the atoms that count as magnetic, so these energies aren't couplings between those atoms' spins.", "Spin–orbit coupling takes the ground state's density of states at the Fermi level from 0.21 to 0.28 per eV per atom."]}}